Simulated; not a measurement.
{"series": "Thermal ALD from [Cu(Me-amd)]2 and AlCl3 and then H2", "what_changes": "the film or its face", "about": "These values are gathered from the members' own records, and the series may have further members that aren't given here. A pair of members is compared in the methods that have both. The methods disagree on it if two put it in opposite orders, each by more than any stated margin, and it's otherwise too close to tell if one is within that margin. Signs are counted likewise. A percentage is null where the mean size is within the margin. Agreement between methods doesn't show that they're right.", "quantities": [{"quantity": "the lowest temperature at which the precursor by itself goes on depositing its metal, or a carbide, nitride, oxide or phosphide of it, in K", "methods_and_checks": ["Our own mean-field simulations of thermal ALD on one face of the film, every 25 °C from 50 to 650 °C, with rate constants from plane-wave DFT: rev-vdW-DF2's structures and vibrations, and each functional's single points. Doses are 10 Pa of the precursor for 2 s and 100 Pa of each co-reactant for 10 s. optB88-vdW is close kin to rev-vdW-DF2, and RPBE has no dispersion, which can give a molecule a false barrier to landing. The model has only the film's own surface and buries free carbon only where a quantity says so, so it can miss the decomposition that ends a real window. It assumes that by-products never return, so that an uphill cycle can run, that a dose of Si or B limits itself, and that just one layer of a compound film can react in a cycle, and mixes freely. It also assumes that H and a co-reactant's own species don't crowd the precursor's, though in DFT's layers they do. Many windows rest on that, so a note gives rev-vdW-DF2's value with shared crowding where it differs. Each cycle has its own list of steps, whose choice can change a carbon-bearing precursor's growth hundreds of times, and decide whether there is any. A full layer can jam, since a step's products need their whole size in it, which can give a false lack of growth. Growth can be very sensitive to those sizes: making one residue 7% smaller cut one cycle's a hundredfold, and giving fragments that differ only in H their own sizes, in place of one, moved some onsets by over 200 K, in several functionals alike. Growth counts as the film's where it's near its composition, the precursor doesn't go on depositing with its residues, and no one foreign solid stays favoured, with over one atom a nm² of its foreign elements on the face, through all the doses (in unlimited growth, the precursor's) of the last cycle, or of most of the last ones where they swing. One usually is after some dose, so a real film may be impure. Growth doesn't count as self-limited where a longer dose of the precursor, or of a co-reactant with Al or Zn, was found to raise the deposit steeply, to several layers. All four functionals put every checked deposition from a halide, a carbonyl or RuO4 too far uphill, by about half of its enthalpy's mean size, so a lack of growth, or etching, may be false even where they agree. This model missed our pass mark against published processes (70% of each outcome right, and temperatures within 50 K, better than guessing their median and 75% in order). So did an earlier version, whose cases guided its changes. It ran at its own doses, on flat faces, and is fitted to no case, but wasn't built blind to any. Growth counted, self-limited or not, at any temperature that the paper tried, unless one foreign solid stayed favoured. The figures are rev-vdW-DF2's. Its new cases are too few for a pass. Of 6 processes that grew the metal, it grew it in 3, but all of those are just old cases with one more dose. In 6 that grew an oxide or a nitride, it grew no metal, but nothing else either. For 7 precursors, its temperatures of decomposition were a mean 219 K from the published ones (42% of the absolute temperature; +162 K with its sign), or 120 K (23%; +40 K) if their carbon can become graphite, against 85 K for guessing their median. Many of the published ones are only upper bounds, and one is disputed. On the old cases, which are no test of the changes, it grew the metal in 19 of the 24 that did (RPBE in 4, and rev-vdW-DF2 in 2 if every adsorbate crowds every other), and wrongly in 3 of the 11 that didn't. It was off by 78 K (16%; +58 K) in 18 lowest reported temperatures of growth, against 47 K for guessing, and by 267 K (50%; +255 K) in 8 of decomposition, or 126 K (24%; +37 K) with graphite, against 86 K. Temperatures outside 50 to 650 °C count as those ends, and without graphite 9 of the 15 precursors didn't decompose below 650 °C. Most of the processes that grew the metal burn the ligands of Ru, Rh or Ir, and none confirms the model's growth from a chloride, or of a silicide or an aluminide. The model also missed our pass mark on published processes for Co, Cu, Ni, Pt, W and four nitrides, with no silicide or aluminide among them. They were listed beforehand, but the model was then changed after runs on closely related cycles, and a few weren't calculated. In rev-vdW-DF2 it grew the metal in 13 of 15 that did (7 if every adsorbate crowds every other, and 4 in RPBE), though two of those were only a Cu precursor's own decomposition. The count stayed at 13 until more of nitrogen's steps were added, which made it 14, but that came after these results had been seen, so the gain is no test. It grew the metal in just 2 of 12 more that had been set aside as poorer tests. It grew a conducting nitride in 2 of 10 that did, and only from 450 °C. Of 28 that gave an oxide, another nitride or nothing, it wrongly grew the conductor in 11 (4 with that crowding), and nothing in 14. With O₂ or O₃ as the only co-reactant, all 12 processes of Co, Cu, Ni and W really gave oxides, but it gave the metal in 7. It was off by a mean 122 K (23% of the absolute temperature; +89 K with its sign) in 11 lowest reported temperatures of growth, most of all on the nitrides, against 79 K for guessing their median. In 11 temperatures of decomposition, many only bounds and none on Cu or Ni, it was off by 264 K (51%; +264 K), or 135 K (26%; +84 K) with graphite, against 66 K. Those figures count as 650 °C the 2 that didn't grow below that, and the 7 that didn't decompose (1 with graphite)."], "members": [{"member": "η₂-CuAl(001)", "note": "Any metal from the precursor by itself grows at this compound face's rates, though it would soon cover the face, so such growth may be false. At 350 to 375 °C in r²SCAN+rVV10 the deposit rises in step with the precursor's dose, though the precursor alone deposits almost nothing. That run has only the shared steps, and may crowd the precursor's own O, N or Si differently, so either result may be false. As the precursor lands, a ligand already lets go of much of its hold on the metal, so its binding includes that, and its first barriers aren't those of the whole molecule. Whether a search finds such a form is partly chance, and can make similar precursors' binding differ by over 2 eV. The precursor's carbon has no sink in the model's main runs, so any that stays shuts the face, and limits the growth by assumption. A lack of deposition by the precursor alone, or a window's upper end, is therefore no sign that it's stable. In the other limit, if its carbon can also become graphite with no barrier, which may be too easy, the precursor alone first goes on depositing at 225 °C in rev-vdW-DF2. Only bare C atoms and chains become graphite, so any other fragments can jam the face, and delay that by over 100 K.", "rev-vdW-DF2": 498.0, "r²SCAN+rVV10": 548.0, "optB88-vdW": 498.0, "RPBE": 523.0}, {"member": "θ-CuAl₂(001)", "note": "No temperature can be given in RPBE. With shared crowding, none. Any metal from the precursor by itself grows at this compound face's rates, though it would soon cover the face, so such growth may be false. As the precursor lands, a ligand already lets go of much of its hold on the metal, so its binding includes that, and its first barriers aren't those of the whole molecule. Whether a search finds such a form is partly chance, and can make similar precursors' binding differ by over 2 eV. The precursor's carbon has no sink in the model's main runs, so any that stays shuts the face, and limits the growth by assumption. A lack of deposition by the precursor alone, or a window's upper end, is therefore no sign that it's stable. In the other limit, if its carbon can also become graphite with no barrier, which may be too easy, the precursor alone first goes on depositing at 625 °C in rev-vdW-DF2. Only bare C atoms and chains become graphite, so any other fragments can jam the face, and delay that by over 100 K. Near or below the simulated amounts of Cu* and N*, DFT's layers rebuild the face or react, so their saturation is unsure, and a real face may go on reacting.", "rev-vdW-DF2": 848.0, "r²SCAN+rVV10": 923.0, "optB88-vdW": 873.0}, {"member": "θ-CuAl₂(101)", "note": "With shared crowding, 523 K. Any metal from the precursor by itself grows at this compound face's rates, though it would soon cover the face, so such growth may be false. As the precursor lands, a ligand already lets go of much of its hold on the metal, so its binding includes that, and its first barriers aren't those of the whole molecule. Whether a search finds such a form is partly chance, and can make similar precursors' binding differ by over 2 eV. The precursor's carbon has no sink in the model's main runs, so any that stays shuts the face, and limits the growth by assumption. A lack of deposition by the precursor alone, or a window's upper end, is therefore no sign that it's stable. In the other limit, if its carbon can also become graphite with no barrier, which may be too easy, the precursor alone first goes on depositing at 400 °C in rev-vdW-DF2. Only bare C atoms and chains become graphite, so any other fragments can jam the face, and delay that by over 100 K. Near or below the simulated amounts of Cu*, Me-amd*, C* and N*, DFT's layers rebuild the face or react, so their saturation is unsure, and a real face may go on reacting.", "rev-vdW-DF2": 673.0, "r²SCAN+rVV10": 723.0, "optB88-vdW": 423.0, "RPBE": 523.0}], "agreement": {"margin": 25.0, "all methods but RPBE": {"on_each_member's_sign": {"agree": 3, "disagree": 0}, "on_each_pair's_order": {"agree": 2, "disagree": 1}}, "all methods": {"on_each_member's_sign": {"agree": 3, "disagree": 0}, "on_each_pair's_order": {"agree": 2, "disagree": 1}}, "r²SCAN+rVV10 against rev-vdW-DF2": {"on_each_member's_sign": {"agree": 3, "disagree": 0}, "on_each_pair's_order": {"agree": 3, "disagree": 0}, "mean_difference": 58.3, "mean_absolute_difference_as_percent_of_the_mean_size": 8.7, "mean_absolute_difference_in_changes_between_members_as_percent_of_their_mean_size": 7.1}, "optB88-vdW against rev-vdW-DF2": {"on_each_member's_sign": {"agree": 3, "disagree": 0}, "on_each_pair's_order": {"agree": 2, "disagree": 1}, "mean_difference": -75.0, "mean_absolute_difference_as_percent_of_the_mean_size": 13.6, "mean_absolute_difference_in_changes_between_members_as_percent_of_their_mean_size": 78.6}, "RPBE against rev-vdW-DF2": {"on_each_member's_sign": {"agree": 2, "disagree": 0}, "on_each_pair's_order": {"agree": 0, "disagree": 0, "too_close_to_tell": 1}, "mean_difference": -62.5, "mean_absolute_difference_as_percent_of_the_mean_size": 14.9, "mean_absolute_difference_in_changes_between_members_as_percent_of_their_mean_size": 100.0}}}, {"quantity": "the lowest temperature at which one dose of the precursor by itself leaves a C atom a nm² in broken ligands, in K", "methods_and_checks": ["Our own mean-field simulations of thermal ALD on one face of the film, every 25 °C from 50 to 650 °C, with rate constants from plane-wave DFT: rev-vdW-DF2's structures and vibrations, and each functional's single points. Doses are 10 Pa of the precursor for 2 s and 100 Pa of each co-reactant for 10 s. optB88-vdW is close kin to rev-vdW-DF2, and RPBE has no dispersion, which can give a molecule a false barrier to landing. The model has only the film's own surface and buries free carbon only where a quantity says so, so it can miss the decomposition that ends a real window. It assumes that by-products never return, so that an uphill cycle can run, that a dose of Si or B limits itself, and that just one layer of a compound film can react in a cycle, and mixes freely. It also assumes that H and a co-reactant's own species don't crowd the precursor's, though in DFT's layers they do. Many windows rest on that, so a note gives rev-vdW-DF2's value with shared crowding where it differs. Each cycle has its own list of steps, whose choice can change a carbon-bearing precursor's growth hundreds of times, and decide whether there is any. A full layer can jam, since a step's products need their whole size in it, which can give a false lack of growth. Growth can be very sensitive to those sizes: making one residue 7% smaller cut one cycle's a hundredfold, and giving fragments that differ only in H their own sizes, in place of one, moved some onsets by over 200 K, in several functionals alike. Growth counts as the film's where it's near its composition, the precursor doesn't go on depositing with its residues, and no one foreign solid stays favoured, with over one atom a nm² of its foreign elements on the face, through all the doses (in unlimited growth, the precursor's) of the last cycle, or of most of the last ones where they swing. One usually is after some dose, so a real film may be impure. Growth doesn't count as self-limited where a longer dose of the precursor, or of a co-reactant with Al or Zn, was found to raise the deposit steeply, to several layers. All four functionals put every checked deposition from a halide, a carbonyl or RuO4 too far uphill, by about half of its enthalpy's mean size, so a lack of growth, or etching, may be false even where they agree. This model missed our pass mark against published processes (70% of each outcome right, and temperatures within 50 K, better than guessing their median and 75% in order). So did an earlier version, whose cases guided its changes. It ran at its own doses, on flat faces, and is fitted to no case, but wasn't built blind to any. Growth counted, self-limited or not, at any temperature that the paper tried, unless one foreign solid stayed favoured. The figures are rev-vdW-DF2's. Its new cases are too few for a pass. Of 6 processes that grew the metal, it grew it in 3, but all of those are just old cases with one more dose. In 6 that grew an oxide or a nitride, it grew no metal, but nothing else either. For 7 precursors, its temperatures of decomposition were a mean 219 K from the published ones (42% of the absolute temperature; +162 K with its sign), or 120 K (23%; +40 K) if their carbon can become graphite, against 85 K for guessing their median. Many of the published ones are only upper bounds, and one is disputed. On the old cases, which are no test of the changes, it grew the metal in 19 of the 24 that did (RPBE in 4, and rev-vdW-DF2 in 2 if every adsorbate crowds every other), and wrongly in 3 of the 11 that didn't. It was off by 78 K (16%; +58 K) in 18 lowest reported temperatures of growth, against 47 K for guessing, and by 267 K (50%; +255 K) in 8 of decomposition, or 126 K (24%; +37 K) with graphite, against 86 K. Temperatures outside 50 to 650 °C count as those ends, and without graphite 9 of the 15 precursors didn't decompose below 650 °C. Most of the processes that grew the metal burn the ligands of Ru, Rh or Ir, and none confirms the model's growth from a chloride, or of a silicide or an aluminide. The model also missed our pass mark on published processes for Co, Cu, Ni, Pt, W and four nitrides, with no silicide or aluminide among them. They were listed beforehand, but the model was then changed after runs on closely related cycles, and a few weren't calculated. In rev-vdW-DF2 it grew the metal in 13 of 15 that did (7 if every adsorbate crowds every other, and 4 in RPBE), though two of those were only a Cu precursor's own decomposition. The count stayed at 13 until more of nitrogen's steps were added, which made it 14, but that came after these results had been seen, so the gain is no test. It grew the metal in just 2 of 12 more that had been set aside as poorer tests. It grew a conducting nitride in 2 of 10 that did, and only from 450 °C. Of 28 that gave an oxide, another nitride or nothing, it wrongly grew the conductor in 11 (4 with that crowding), and nothing in 14. With O₂ or O₃ as the only co-reactant, all 12 processes of Co, Cu, Ni and W really gave oxides, but it gave the metal in 7. It was off by a mean 122 K (23% of the absolute temperature; +89 K with its sign) in 11 lowest reported temperatures of growth, most of all on the nitrides, against 79 K for guessing their median. In 11 temperatures of decomposition, many only bounds and none on Cu or Ni, it was off by 264 K (51%; +264 K), or 135 K (26%; +84 K) with graphite, against 66 K. Those figures count as 650 °C the 2 that didn't grow below that, and the 7 that didn't decompose (1 with graphite)."], "members": [{"member": "η₂-CuAl(001)", "note": "None up to 923 K in RPBE. With shared crowding, 498 K. Any metal from the precursor by itself grows at this compound face's rates, though it would soon cover the face, so such growth may be false. At 350 to 375 °C in r²SCAN+rVV10 the deposit rises in step with the precursor's dose, though the precursor alone deposits almost nothing. That run has only the shared steps, and may crowd the precursor's own O, N or Si differently, so either result may be false. As the precursor lands, a ligand already lets go of much of its hold on the metal, so its binding includes that, and its first barriers aren't those of the whole molecule. Whether a search finds such a form is partly chance, and can make similar precursors' binding differ by over 2 eV. The precursor's carbon has no sink in the model's main runs, so any that stays shuts the face, and limits the growth by assumption. A lack of deposition by the precursor alone, or a window's upper end, is therefore no sign that it's stable. In the other limit, if its carbon can also become graphite with no barrier, which may be too easy, the precursor alone first goes on depositing at 225 °C in rev-vdW-DF2. Only bare C atoms and chains become graphite, so any other fragments can jam the face, and delay that by over 100 K.", "rev-vdW-DF2": 523.0, "r²SCAN+rVV10": 573.0, "optB88-vdW": 498.0}, {"member": "θ-CuAl₂(001)", "note": "Perhaps lower in rev-vdW-DF2, r²SCAN+rVV10, optB88-vdW and RPBE. Any metal from the precursor by itself grows at this compound face's rates, though it would soon cover the face, so such growth may be false. As the precursor lands, a ligand already lets go of much of its hold on the metal, so its binding includes that, and its first barriers aren't those of the whole molecule. Whether a search finds such a form is partly chance, and can make similar precursors' binding differ by over 2 eV. The precursor's carbon has no sink in the model's main runs, so any that stays shuts the face, and limits the growth by assumption. A lack of deposition by the precursor alone, or a window's upper end, is therefore no sign that it's stable. In the other limit, if its carbon can also become graphite with no barrier, which may be too easy, the precursor alone first goes on depositing at 625 °C in rev-vdW-DF2. Only bare C atoms and chains become graphite, so any other fragments can jam the face, and delay that by over 100 K. Near or below the simulated amounts of Cu* and N*, DFT's layers rebuild the face or react, so their saturation is unsure, and a real face may go on reacting.", "rev-vdW-DF2": 323.0, "r²SCAN+rVV10": 323.0, "optB88-vdW": 323.0, "RPBE": 323.0}, {"member": "θ-CuAl₂(101)", "note": "Any metal from the precursor by itself grows at this compound face's rates, though it would soon cover the face, so such growth may be false. As the precursor lands, a ligand already lets go of much of its hold on the metal, so its binding includes that, and its first barriers aren't those of the whole molecule. Whether a search finds such a form is partly chance, and can make similar precursors' binding differ by over 2 eV. The precursor's carbon has no sink in the model's main runs, so any that stays shuts the face, and limits the growth by assumption. A lack of deposition by the precursor alone, or a window's upper end, is therefore no sign that it's stable. In the other limit, if its carbon can also become graphite with no barrier, which may be too easy, the precursor alone first goes on depositing at 400 °C in rev-vdW-DF2. Only bare C atoms and chains become graphite, so any other fragments can jam the face, and delay that by over 100 K. Near or below the simulated amounts of Cu*, Me-amd*, C* and N*, DFT's layers rebuild the face or react, so their saturation is unsure, and a real face may go on reacting.", "rev-vdW-DF2": 398.0, "r²SCAN+rVV10": 373.0, "optB88-vdW": 398.0, "RPBE": 448.0}], "agreement": {"margin": 25.0, "all methods but RPBE": {"on_each_member's_sign": {"agree": 3, "disagree": 0}, "on_each_pair's_order": {"agree": 3, "disagree": 0}}, "all methods": {"on_each_member's_sign": {"agree": 3, "disagree": 0}, "on_each_pair's_order": {"agree": 3, "disagree": 0}}, "r²SCAN+rVV10 against rev-vdW-DF2": {"on_each_member's_sign": {"agree": 3, "disagree": 0}, "on_each_pair's_order": {"agree": 3, "disagree": 0}, "mean_difference": 8.33, "mean_absolute_difference_as_percent_of_the_mean_size": 6.0, "mean_absolute_difference_in_changes_between_members_as_percent_of_their_mean_size": 37.5}, "optB88-vdW against rev-vdW-DF2": {"on_each_member's_sign": {"agree": 3, "disagree": 0}, "on_each_pair's_order": {"agree": 3, "disagree": 0}, "mean_difference": -8.33, "mean_absolute_difference_as_percent_of_the_mean_size": 2.0, "mean_absolute_difference_in_changes_between_members_as_percent_of_their_mean_size": 12.5}, "RPBE against rev-vdW-DF2": {"on_each_member's_sign": {"agree": 2, "disagree": 0}, "on_each_pair's_order": {"agree": 1, "disagree": 0}, "mean_difference": 25.0, "mean_absolute_difference_as_percent_of_the_mean_size": 6.9, "mean_absolute_difference_in_changes_between_members_as_percent_of_their_mean_size": 66.7}}}, {"quantity": "the lowest temperature at which the precursor by itself goes on depositing if its carbon can also become graphite with no barrier, in K", "methods_and_checks": ["Our own mean-field simulations of thermal ALD on one face of the film, every 25 °C from 50 to 650 °C, with rate constants from plane-wave DFT: rev-vdW-DF2's structures and vibrations, and each functional's single points. Doses are 10 Pa of the precursor for 2 s and 100 Pa of each co-reactant for 10 s. optB88-vdW is close kin to rev-vdW-DF2, and RPBE has no dispersion, which can give a molecule a false barrier to landing. The model has only the film's own surface and buries free carbon only where a quantity says so, so it can miss the decomposition that ends a real window. It assumes that by-products never return, so that an uphill cycle can run, that a dose of Si or B limits itself, and that just one layer of a compound film can react in a cycle, and mixes freely. It also assumes that H and a co-reactant's own species don't crowd the precursor's, though in DFT's layers they do. Many windows rest on that, so a note gives rev-vdW-DF2's value with shared crowding where it differs. Each cycle has its own list of steps, whose choice can change a carbon-bearing precursor's growth hundreds of times, and decide whether there is any. A full layer can jam, since a step's products need their whole size in it, which can give a false lack of growth. Growth can be very sensitive to those sizes: making one residue 7% smaller cut one cycle's a hundredfold, and giving fragments that differ only in H their own sizes, in place of one, moved some onsets by over 200 K, in several functionals alike. Growth counts as the film's where it's near its composition, the precursor doesn't go on depositing with its residues, and no one foreign solid stays favoured, with over one atom a nm² of its foreign elements on the face, through all the doses (in unlimited growth, the precursor's) of the last cycle, or of most of the last ones where they swing. One usually is after some dose, so a real film may be impure. Growth doesn't count as self-limited where a longer dose of the precursor, or of a co-reactant with Al or Zn, was found to raise the deposit steeply, to several layers. All four functionals put every checked deposition from a halide, a carbonyl or RuO4 too far uphill, by about half of its enthalpy's mean size, so a lack of growth, or etching, may be false even where they agree. This model missed our pass mark against published processes (70% of each outcome right, and temperatures within 50 K, better than guessing their median and 75% in order). So did an earlier version, whose cases guided its changes. It ran at its own doses, on flat faces, and is fitted to no case, but wasn't built blind to any. Growth counted, self-limited or not, at any temperature that the paper tried, unless one foreign solid stayed favoured. The figures are rev-vdW-DF2's. Its new cases are too few for a pass. Of 6 processes that grew the metal, it grew it in 3, but all of those are just old cases with one more dose. In 6 that grew an oxide or a nitride, it grew no metal, but nothing else either. For 7 precursors, its temperatures of decomposition were a mean 219 K from the published ones (42% of the absolute temperature; +162 K with its sign), or 120 K (23%; +40 K) if their carbon can become graphite, against 85 K for guessing their median. Many of the published ones are only upper bounds, and one is disputed. On the old cases, which are no test of the changes, it grew the metal in 19 of the 24 that did (RPBE in 4, and rev-vdW-DF2 in 2 if every adsorbate crowds every other), and wrongly in 3 of the 11 that didn't. It was off by 78 K (16%; +58 K) in 18 lowest reported temperatures of growth, against 47 K for guessing, and by 267 K (50%; +255 K) in 8 of decomposition, or 126 K (24%; +37 K) with graphite, against 86 K. Temperatures outside 50 to 650 °C count as those ends, and without graphite 9 of the 15 precursors didn't decompose below 650 °C. Most of the processes that grew the metal burn the ligands of Ru, Rh or Ir, and none confirms the model's growth from a chloride, or of a silicide or an aluminide. The model also missed our pass mark on published processes for Co, Cu, Ni, Pt, W and four nitrides, with no silicide or aluminide among them. They were listed beforehand, but the model was then changed after runs on closely related cycles, and a few weren't calculated. In rev-vdW-DF2 it grew the metal in 13 of 15 that did (7 if every adsorbate crowds every other, and 4 in RPBE), though two of those were only a Cu precursor's own decomposition. The count stayed at 13 until more of nitrogen's steps were added, which made it 14, but that came after these results had been seen, so the gain is no test. It grew the metal in just 2 of 12 more that had been set aside as poorer tests. It grew a conducting nitride in 2 of 10 that did, and only from 450 °C. Of 28 that gave an oxide, another nitride or nothing, it wrongly grew the conductor in 11 (4 with that crowding), and nothing in 14. With O₂ or O₃ as the only co-reactant, all 12 processes of Co, Cu, Ni and W really gave oxides, but it gave the metal in 7. It was off by a mean 122 K (23% of the absolute temperature; +89 K with its sign) in 11 lowest reported temperatures of growth, most of all on the nitrides, against 79 K for guessing their median. In 11 temperatures of decomposition, many only bounds and none on Cu or Ni, it was off by 264 K (51%; +264 K), or 135 K (26%; +84 K) with graphite, against 66 K. Those figures count as 650 °C the 2 that didn't grow below that, and the 7 that didn't decompose (1 with graphite)."], "members": [{"member": "η₂-CuAl(001)", "note": "Any metal from the precursor by itself grows at this compound face's rates, though it would soon cover the face, so such growth may be false. At 350 to 375 °C in r²SCAN+rVV10 the deposit rises in step with the precursor's dose, though the precursor alone deposits almost nothing. That run has only the shared steps, and may crowd the precursor's own O, N or Si differently, so either result may be false. As the precursor lands, a ligand already lets go of much of its hold on the metal, so its binding includes that, and its first barriers aren't those of the whole molecule. Whether a search finds such a form is partly chance, and can make similar precursors' binding differ by over 2 eV. The precursor's carbon has no sink in the model's main runs, so any that stays shuts the face, and limits the growth by assumption. A lack of deposition by the precursor alone, or a window's upper end, is therefore no sign that it's stable. In the other limit, if its carbon can also become graphite with no barrier, which may be too easy, the precursor alone first goes on depositing at 225 °C in rev-vdW-DF2. Only bare C atoms and chains become graphite, so any other fragments can jam the face, and delay that by over 100 K.", "rev-vdW-DF2": 498.0, "r²SCAN+rVV10": 548.0, "optB88-vdW": 498.0, "RPBE": 523.0}, {"member": "θ-CuAl₂(001)", "note": "No temperature can be given in r²SCAN+rVV10, optB88-vdW and RPBE. With shared crowding, none. Any metal from the precursor by itself grows at this compound face's rates, though it would soon cover the face, so such growth may be false. As the precursor lands, a ligand already lets go of much of its hold on the metal, so its binding includes that, and its first barriers aren't those of the whole molecule. Whether a search finds such a form is partly chance, and can make similar precursors' binding differ by over 2 eV. The precursor's carbon has no sink in the model's main runs, so any that stays shuts the face, and limits the growth by assumption. A lack of deposition by the precursor alone, or a window's upper end, is therefore no sign that it's stable. In the other limit, if its carbon can also become graphite with no barrier, which may be too easy, the precursor alone first goes on depositing at 625 °C in rev-vdW-DF2. Only bare C atoms and chains become graphite, so any other fragments can jam the face, and delay that by over 100 K. Near or below the simulated amounts of Cu* and N*, DFT's layers rebuild the face or react, so their saturation is unsure, and a real face may go on reacting.", "rev-vdW-DF2": 898.0}, {"member": "θ-CuAl₂(101)", "note": "With shared crowding, 523 K. Any metal from the precursor by itself grows at this compound face's rates, though it would soon cover the face, so such growth may be false. As the precursor lands, a ligand already lets go of much of its hold on the metal, so its binding includes that, and its first barriers aren't those of the whole molecule. Whether a search finds such a form is partly chance, and can make similar precursors' binding differ by over 2 eV. The precursor's carbon has no sink in the model's main runs, so any that stays shuts the face, and limits the growth by assumption. A lack of deposition by the precursor alone, or a window's upper end, is therefore no sign that it's stable. In the other limit, if its carbon can also become graphite with no barrier, which may be too easy, the precursor alone first goes on depositing at 400 °C in rev-vdW-DF2. Only bare C atoms and chains become graphite, so any other fragments can jam the face, and delay that by over 100 K. Near or below the simulated amounts of Cu*, Me-amd*, C* and N*, DFT's layers rebuild the face or react, so their saturation is unsure, and a real face may go on reacting.", "rev-vdW-DF2": 673.0, "r²SCAN+rVV10": 723.0, "optB88-vdW": 423.0, "RPBE": 523.0}], "agreement": {"margin": 25.0, "all methods but RPBE": {"on_each_member's_sign": {"agree": 2, "disagree": 0}, "on_each_pair's_order": {"agree": 0, "disagree": 1}}, "all methods": {"on_each_member's_sign": {"agree": 2, "disagree": 0}, "on_each_pair's_order": {"agree": 0, "disagree": 1}}, "r²SCAN+rVV10 against rev-vdW-DF2": {"on_each_member's_sign": {"agree": 2, "disagree": 0}, "on_each_pair's_order": {"agree": 1, "disagree": 0}, "mean_difference": 50.0, "mean_absolute_difference_as_percent_of_the_mean_size": 8.5, "mean_absolute_difference_in_changes_between_members_as_percent_of_their_mean_size": 0.0}, "optB88-vdW against rev-vdW-DF2": {"on_each_member's_sign": {"agree": 2, "disagree": 0}, "on_each_pair's_order": {"agree": 0, "disagree": 1}, "mean_difference": -125.0, "mean_absolute_difference_as_percent_of_the_mean_size": 21.3, "mean_absolute_difference_in_changes_between_members_as_percent_of_their_mean_size": 142.9}, "RPBE against rev-vdW-DF2": {"on_each_member's_sign": {"agree": 2, "disagree": 0}, "on_each_pair's_order": {"agree": 0, "disagree": 0, "too_close_to_tell": 1}, "mean_difference": -62.5, "mean_absolute_difference_as_percent_of_the_mean_size": 14.9, "mean_absolute_difference_in_changes_between_members_as_percent_of_their_mean_size": 100.0}}}, {"quantity": "the width of the film's window of self-limited growth up to 400 °C, in K (25 for each temperature in it)", "methods_and_checks": ["Our own mean-field simulations of thermal ALD on one face of the film, every 25 °C from 50 to 650 °C, with rate constants from plane-wave DFT: rev-vdW-DF2's structures and vibrations, and each functional's single points. Doses are 10 Pa of the precursor for 2 s and 100 Pa of each co-reactant for 10 s. optB88-vdW is close kin to rev-vdW-DF2, and RPBE has no dispersion, which can give a molecule a false barrier to landing. The model has only the film's own surface and buries free carbon only where a quantity says so, so it can miss the decomposition that ends a real window. It assumes that by-products never return, so that an uphill cycle can run, that a dose of Si or B limits itself, and that just one layer of a compound film can react in a cycle, and mixes freely. It also assumes that H and a co-reactant's own species don't crowd the precursor's, though in DFT's layers they do. Many windows rest on that, so a note gives rev-vdW-DF2's value with shared crowding where it differs. Each cycle has its own list of steps, whose choice can change a carbon-bearing precursor's growth hundreds of times, and decide whether there is any. A full layer can jam, since a step's products need their whole size in it, which can give a false lack of growth. Growth can be very sensitive to those sizes: making one residue 7% smaller cut one cycle's a hundredfold, and giving fragments that differ only in H their own sizes, in place of one, moved some onsets by over 200 K, in several functionals alike. Growth counts as the film's where it's near its composition, the precursor doesn't go on depositing with its residues, and no one foreign solid stays favoured, with over one atom a nm² of its foreign elements on the face, through all the doses (in unlimited growth, the precursor's) of the last cycle, or of most of the last ones where they swing. One usually is after some dose, so a real film may be impure. Growth doesn't count as self-limited where a longer dose of the precursor, or of a co-reactant with Al or Zn, was found to raise the deposit steeply, to several layers. All four functionals put every checked deposition from a halide, a carbonyl or RuO4 too far uphill, by about half of its enthalpy's mean size, so a lack of growth, or etching, may be false even where they agree. This model missed our pass mark against published processes (70% of each outcome right, and temperatures within 50 K, better than guessing their median and 75% in order). So did an earlier version, whose cases guided its changes. It ran at its own doses, on flat faces, and is fitted to no case, but wasn't built blind to any. Growth counted, self-limited or not, at any temperature that the paper tried, unless one foreign solid stayed favoured. The figures are rev-vdW-DF2's. Its new cases are too few for a pass. Of 6 processes that grew the metal, it grew it in 3, but all of those are just old cases with one more dose. In 6 that grew an oxide or a nitride, it grew no metal, but nothing else either. For 7 precursors, its temperatures of decomposition were a mean 219 K from the published ones (42% of the absolute temperature; +162 K with its sign), or 120 K (23%; +40 K) if their carbon can become graphite, against 85 K for guessing their median. Many of the published ones are only upper bounds, and one is disputed. On the old cases, which are no test of the changes, it grew the metal in 19 of the 24 that did (RPBE in 4, and rev-vdW-DF2 in 2 if every adsorbate crowds every other), and wrongly in 3 of the 11 that didn't. It was off by 78 K (16%; +58 K) in 18 lowest reported temperatures of growth, against 47 K for guessing, and by 267 K (50%; +255 K) in 8 of decomposition, or 126 K (24%; +37 K) with graphite, against 86 K. Temperatures outside 50 to 650 °C count as those ends, and without graphite 9 of the 15 precursors didn't decompose below 650 °C. Most of the processes that grew the metal burn the ligands of Ru, Rh or Ir, and none confirms the model's growth from a chloride, or of a silicide or an aluminide. The model also missed our pass mark on published processes for Co, Cu, Ni, Pt, W and four nitrides, with no silicide or aluminide among them. They were listed beforehand, but the model was then changed after runs on closely related cycles, and a few weren't calculated. In rev-vdW-DF2 it grew the metal in 13 of 15 that did (7 if every adsorbate crowds every other, and 4 in RPBE), though two of those were only a Cu precursor's own decomposition. The count stayed at 13 until more of nitrogen's steps were added, which made it 14, but that came after these results had been seen, so the gain is no test. It grew the metal in just 2 of 12 more that had been set aside as poorer tests. It grew a conducting nitride in 2 of 10 that did, and only from 450 °C. Of 28 that gave an oxide, another nitride or nothing, it wrongly grew the conductor in 11 (4 with that crowding), and nothing in 14. With O₂ or O₃ as the only co-reactant, all 12 processes of Co, Cu, Ni and W really gave oxides, but it gave the metal in 7. It was off by a mean 122 K (23% of the absolute temperature; +89 K with its sign) in 11 lowest reported temperatures of growth, most of all on the nitrides, against 79 K for guessing their median. In 11 temperatures of decomposition, many only bounds and none on Cu or Ni, it was off by 264 K (51%; +264 K), or 135 K (26%; +84 K) with graphite, against 66 K. Those figures count as 650 °C the 2 that didn't grow below that, and the 7 that didn't decompose (1 with graphite)."], "members": [{"member": "η₂-CuAl(001)", "note": "Any metal from the precursor by itself grows at this compound face's rates, though it would soon cover the face, so such growth may be false. At 350 to 375 °C in r²SCAN+rVV10 the deposit rises in step with the precursor's dose, though the precursor alone deposits almost nothing. That run has only the shared steps, and may crowd the precursor's own O, N or Si differently, so either result may be false. As the precursor lands, a ligand already lets go of much of its hold on the metal, so its binding includes that, and its first barriers aren't those of the whole molecule. Whether a search finds such a form is partly chance, and can make similar precursors' binding differ by over 2 eV. The precursor's carbon has no sink in the model's main runs, so any that stays shuts the face, and limits the growth by assumption. A lack of deposition by the precursor alone, or a window's upper end, is therefore no sign that it's stable. In the other limit, if its carbon can also become graphite with no barrier, which may be too easy, the precursor alone first goes on depositing at 225 °C in rev-vdW-DF2. Only bare C atoms and chains become graphite, so any other fragments can jam the face, and delay that by over 100 K. Growth counts as self-limited at 325 °C in r²SCAN+rVV10, though it's unlimited at a lower temperature. Only thresholds tell the two apart, so it may still rise in step with the dose. Near or below the simulated amounts of Cl*, DFT's layers rebuild the face or react, so their saturation is unsure, and a real face may go on reacting.", "rev-vdW-DF2": 0.0, "r²SCAN+rVV10": 0.0, "optB88-vdW": 0.0, "RPBE": 0.0}, {"member": "θ-CuAl₂(001)", "note": "Any metal from the precursor by itself grows at this compound face's rates, though it would soon cover the face, so such growth may be false. As the precursor lands, a ligand already lets go of much of its hold on the metal, so its binding includes that, and its first barriers aren't those of the whole molecule. Whether a search finds such a form is partly chance, and can make similar precursors' binding differ by over 2 eV. The precursor's carbon has no sink in the model's main runs, so any that stays shuts the face, and limits the growth by assumption. A lack of deposition by the precursor alone, or a window's upper end, is therefore no sign that it's stable. In the other limit, if its carbon can also become graphite with no barrier, which may be too easy, the precursor alone first goes on depositing at 625 °C in rev-vdW-DF2. Only bare C atoms and chains become graphite, so any other fragments can jam the face, and delay that by over 100 K. At 175 °C in rev-vdW-DF2; 175 to 200 °C in optB88-vdW the cycles don't settle, but swing, and their mean is given. Such swings need the model's uniform layer, and may not be real. Near or below the simulated amounts of Cu*, Cl* and N*, DFT's layers rebuild the face or react, so their saturation is unsure, and a real face may go on reacting.", "rev-vdW-DF2": 0.0, "r²SCAN+rVV10": 0.0, "optB88-vdW": 0.0, "RPBE": 0.0}, {"member": "θ-CuAl₂(101)", "note": "Any metal from the precursor by itself grows at this compound face's rates, though it would soon cover the face, so such growth may be false. As the precursor lands, a ligand already lets go of much of its hold on the metal, so its binding includes that, and its first barriers aren't those of the whole molecule. Whether a search finds such a form is partly chance, and can make similar precursors' binding differ by over 2 eV. The precursor's carbon has no sink in the model's main runs, so any that stays shuts the face, and limits the growth by assumption. A lack of deposition by the precursor alone, or a window's upper end, is therefore no sign that it's stable. In the other limit, if its carbon can also become graphite with no barrier, which may be too easy, the precursor alone first goes on depositing at 400 °C in rev-vdW-DF2. Only bare C atoms and chains become graphite, so any other fragments can jam the face, and delay that by over 100 K. Growth counts as self-limited at 425 °C in rev-vdW-DF2; 325 to 350 °C in RPBE, though it's unlimited at a lower temperature. Only thresholds tell the two apart, so it may still rise in step with the dose. Near or below the simulated amounts of Cu*, Me-amd*, C*, Cl* and N*, DFT's layers rebuild the face or react, so their saturation is unsure, and a real face may go on reacting.", "rev-vdW-DF2": 0.0, "r²SCAN+rVV10": 0.0, "optB88-vdW": 0.0, "RPBE": 0.0}], "agreement": {"margin": 25.0, "all methods but RPBE": {"on_each_member's_sign": {"agree": 0, "disagree": 0, "too_close_to_tell": 3}, "on_each_pair's_order": {"agree": 0, "disagree": 0, "too_close_to_tell": 3}}, "all methods": {"on_each_member's_sign": {"agree": 0, "disagree": 0, "too_close_to_tell": 3}, "on_each_pair's_order": {"agree": 0, "disagree": 0, "too_close_to_tell": 3}}, "r²SCAN+rVV10 against rev-vdW-DF2": {"on_each_member's_sign": {"agree": 0, "disagree": 0, "too_close_to_tell": 3}, "on_each_pair's_order": {"agree": 0, "disagree": 0, "too_close_to_tell": 3}, "mean_difference": 0.0, "mean_absolute_difference_as_percent_of_the_mean_size": null, "mean_absolute_difference_in_changes_between_members_as_percent_of_their_mean_size": null}, "optB88-vdW against rev-vdW-DF2": {"on_each_member's_sign": {"agree": 0, "disagree": 0, "too_close_to_tell": 3}, "on_each_pair's_order": {"agree": 0, "disagree": 0, "too_close_to_tell": 3}, "mean_difference": 0.0, "mean_absolute_difference_as_percent_of_the_mean_size": null, "mean_absolute_difference_in_changes_between_members_as_percent_of_their_mean_size": null}, "RPBE against rev-vdW-DF2": {"on_each_member's_sign": {"agree": 0, "disagree": 0, "too_close_to_tell": 3}, "on_each_pair's_order": {"agree": 0, "disagree": 0, "too_close_to_tell": 3}, "mean_difference": 0.0, "mean_absolute_difference_as_percent_of_the_mean_size": null, "mean_absolute_difference_in_changes_between_members_as_percent_of_their_mean_size": null}}}]}